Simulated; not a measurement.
{"formula": "TaRhB3", "space_group": "Cmcm", "property": "plasma frequency and Fermi velocity", "method": {"name": "r²SCAN", "program": "The DFT code and BoltzTraP2 26.3.1", "known_error": "In our tests on 28 metals, its plasma frequencies missed the measured ones by 13% in the median and were mostly too high, most of all in the magnets Fe and FeSn, at 1.7 and 2.6 times the measured."}, "notes": ["BoltzTraP2 interpolated the bands from 378 irreducible k-points. The sums over the Fermi surface are at 300 K, without spin–orbit coupling. The plasma frequency is Drude's, unscreened. All electrons are taken to have one mean free path λ, which isn't calculated. Correlations that make electrons heavier are left out."], "structure": {"cell": {"a": 3.283, "b": 18.29, "c": 3.118}, "sites": [["Ta", "4c", 0, 0.0733, 0.25], ["Rh", "4c", 0, 0.7968, 0.25], ["B", "4c", 0, 0.3764, 0.25], ["B", "4c", 0, 0.4753, 0.25], ["B", "4c", 0, 0.6766, 0.25]], "relaxed_in": "r²SCAN", "starting_structure": "a guess, made by putting other elements into a known structure and scaling its cell"}, "values": {"plasma_frequency_eV": 4.44, "rms_fermi_velocity_1e5_m_per_s": 5.9, "resistivity_times_mean_free_path_1e-16_ohm_m2": 15.5, "lowest_plasma_frequency_eV": 3.71, "highest_plasma_frequency_eV": 5.16, "resistivity_times_mean_free_path_along_best_axis_1e-16_ohm_m2": 11.6, "resistivity_times_mean_free_path_along_worst_axis_1e-16_ohm_m2": 22.8}, "ground_state": {"method": "r²SCAN", "program": "dft", "energy_above_hull_meV_per_atom": 19, "magnetic_order": "none"}, "notes_on_the_results": {"notes": ["The plasma frequency is 5.16 eV along c, 4.31 along a and 3.71 along b, with a root mean square of 4.44. On their own k-mesh, these sums have 0.20 states per eV and atom at the Fermi level.", "The resistivity times λ is 11.6 × 10⁻¹⁶ Ω m² along c, 15.6 along a and 22.8 along b, with a harmonic mean of 15.5."]}, "run_times": {"this_property": ["r²SCAN single point with band energies (10 atoms, 528 k-points, bands at 146 k-points): 14 s on 4 vCPUs (AMD EPYC).", "r²SCAN single point with band energies, 2 runs (10 atoms, 528 k-points): 7 s (bands at 378 k-points) and 9 s (bands at 320 k-points) on 16 vCPUs (AMD EPYC).", "BoltzTraP2, band interpolation and Boltzmann transport, 2 runs (10 atoms, 4 bands): 5 s (378 irreducible k-points) and 7 s (146 irreducible k-points) on 4 vCPUs (AMD EPYC).", "Together these used 6.0 vCPU-minutes."]}}